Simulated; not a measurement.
{"material": "amorphous Ge₂₂Sb₁₅Te₃₃.₄Se₂₉.₆", "family": "chalcogenide glasses", "design": {"Ge": 22, "As": 0, "Sb": 15, "Si": 0, "Ga": 0, "chalcogens": {"Te": 53, "Se": 47}}, "nominal_atomic_percent": {"Ge": 22, "Sb": 15, "Te": 33.39, "Se": 29.61}, "method": "One small cell of this glass, which a learned potential quenched from the melt. r²SCAN-D3 in the DFT code relaxed the atoms without spin, in a cell whose volume the potential had set, and HSE06 was run on the result. A gap lies between a cell's highest filled and lowest empty levels at Γ. The gap without tail states leaves about four orbitals per hundred atoms out of each band. The formation energy is from the elements' crystals, with no correction. The quench is many orders of magnitude faster than any real melt's, and the glass has no hydrogen or pores, so a deposited film may be denser or lighter. This composition may crystallise or unmix when it is really melted. In tests r²SCAN-D3 lowered the potential's resting cells by 20 to 75 meV/atom, so the potential's structures are approximate.", "check_against_measurements": "None of these values has been checked against measurements.", "atoms_in_the_cell": {"Ge": 17, "Sb": 12, "Se": 23, "Te": 26}, "shows_crystalline_order": false, "formation_energy_ev_per_atom": -0.083, "r2scan_gap_ev": 0.616, "r2scan_gap_without_tail_states_ev": 1.231, "hse06_gap_ev": 0.939, "hse06_gap_without_tail_states_ev": 1.604, "relaxation": {"converged": true, "steps": 10, "energy_change_ev": -2.424, "largest_force_left_ev_per_angstrom": 0.052}, "structure_from_the_learned_potential": {"cubic_cell_side_angstrom": 13.682, "positions_angstrom": {"Ge": [[12.225, 5.998, 9.998], [0.167, 6.08, 1.654], [13.473, 11.981, 2.461], [10.724, 13.238, 11.912], [0.414, 6.648, 11.656], [7.808, 1.784, 3.008], [5.276, 13.573, 4.204], [7.308, 4.717, 0.502], [8.264, 11.174, 4.475], [5.072, 11.902, 11.252], [13.193, 12.347, 0.012], [2.175, 3.627, 9.587], [4.502, 5.973, 5.986], [6.952, 7.912, 5.795], [0.201, 8.638, 3.674], [11.278, 3.558, 8.077], [3.856, 4.263, 2.855]], "Sb": [[8.247, 0.553, 12.363], [13.382, 11.636, 9.548], [7.867, 8.686, 11.949], [11.144, 0.89, 5.254], [2.258, 9.872, 13.382], [11.297, 1.888, 1.742], [8.524, 6.107, 9.138], [4.719, 6.608, 12.831], [11.838, 9.88, 6.453], [6.521, 11.598, 7.583], [2.428, 11.29, 5.853], [3.922, 0.678, 9.064]], "Se": [[3.395, 4.025, 5.183], [10.845, 5.91, 7.66], [5.512, 4.122, 12.777], [6.88, 9.04, 7.888], [1.588, 12.233, 12.556], [1.451, 1.347, 9.502], [12.095, 3.581, 10.293], [12.516, 0.868, 12.921], [12.535, 6.545, 3.515], [4.85, 7.903, 4.633], [12.008, 10.287, 3.241], [0.358, 8.554, 6.139], [6.025, 7.367, 10.645], [13.187, 0.488, 3.469], [6.924, 1.212, 5.235], [11.405, 11.084, 12.751], [13.013, 7.513, 13.61], [6.874, 5.581, 6.454], [9.006, 11.943, 6.587], [10.057, 2.95, 3.951], [5.829, 11.219, 4.297], [4.827, 10.462, 13.134], [4.597, 0.527, 11.642]], "Te": [[13.517, 12.256, 6.697], [13.0, 2.727, 6.375], [7.098, 7.443, 0.733], [5.087, 0.524, 1.629], [11.237, 13.441, 9.377], [13.508, 3.614, 0.997], [2.748, 6.565, 2.008], [9.951, 6.684, 11.565], [3.313, 6.895, 8.125], [1.042, 5.328, 7.925], [4.667, 3.474, 8.898], [3.151, 0.355, 5.672], [9.394, 3.205, 13.497], [11.651, 9.441, 9.248], [9.397, 12.739, 2.602], [6.57, 4.399, 3.006], [2.244, 11.177, 2.948], [7.555, 11.852, 10.339], [2.843, 2.149, 1.663], [8.9, 8.639, 4.257], [7.684, 12.092, 0.536], [8.102, 3.385, 10.026], [3.558, 11.225, 9.207], [1.908, 4.52, 12.048], [9.033, 2.283, 7.713], [1.906, 8.625, 10.81]]}}, "structure_relaxed_by_dft": {"cubic_cell_side_angstrom": 13.682, "positions_angstrom": {"Ge": [[12.299, 6.288, 9.947], [0.022, 5.837, 1.706], [13.338, 11.872, 2.636], [10.83, 13.089, 11.884], [0.433, 6.643, 11.769], [7.665, 1.824, 2.947], [5.224, 13.559, 4.236], [7.712, 5.206, 0.678], [8.325, 11.109, 4.427], [5.088, 11.996, 10.978], [13.21, 12.156, 0.176], [2.218, 3.827, 9.696], [4.353, 6.02, 6.05], [6.721, 7.928, 5.549], [0.277, 8.414, 3.658], [11.278, 3.65, 7.978], [3.802, 4.172, 2.942]], "Sb": [[8.277, 0.232, 12.319], [13.424, 11.556, 9.683], [7.893, 8.701, 12.09], [11.206, 1.008, 5.226], [2.566, 9.702, 13.36], [11.176, 1.893, 1.649], [8.482, 6.174, 9.162], [4.757, 6.63, 12.677], [11.885, 9.718, 6.504], [6.388, 11.597, 7.392], [2.28, 11.138, 5.868], [4.271, 1.055, 9.039]], "Se": [[3.267, 4.06, 5.286], [10.487, 5.854, 7.421], [6.025, 4.388, 12.752], [6.522, 9.017, 7.633], [1.712, 12.13, 12.963], [1.739, 1.5, 9.403], [12.212, 3.742, 10.147], [12.623, 0.628, 12.985], [12.527, 6.345, 3.634], [4.613, 7.789, 4.415], [11.998, 10.073, 3.323], [0.472, 8.51, 6.177], [6.047, 7.656, 10.587], [13.246, 0.409, 3.61], [6.822, 1.223, 5.267], [11.583, 10.883, 12.632], [13.375, 7.653, 0.176], [6.72, 5.689, 6.434], [9.008, 11.814, 6.553], [9.972, 2.935, 3.859], [5.918, 11.197, 4.116], [5.006, 10.548, 12.882], [4.839, 0.578, 11.642]], "Te": [[13.449, 12.196, 6.785], [13.075, 2.773, 6.313], [6.71, 7.841, 0.882], [4.96, 0.524, 1.655], [11.398, 13.529, 9.397], [13.202, 3.608, 0.538], [2.662, 6.313, 1.956], [9.794, 6.574, 11.713], [3.334, 7.123, 8.216], [0.988, 5.652, 8.214], [4.718, 3.911, 9.106], [3.184, 0.226, 5.791], [9.05, 2.617, 13.605], [11.63, 9.444, 9.32], [9.559, 12.594, 2.611], [6.442, 4.384, 2.954], [2.158, 11.287, 2.972], [7.531, 11.628, 10.003], [2.719, 2.061, 1.888], [8.814, 8.525, 4.139], [7.636, 12.046, 0.678], [8.141, 3.431, 9.929], [3.523, 11.401, 9.028], [2.161, 4.634, 12.22], [9.109, 2.239, 7.688], [1.795, 8.718, 10.846]]}}, "run_times": ["a learned potential's quench at 0.5 K/ps in LAMMPS, 4 melts to a run, 4 runs (399 to 401 atoms): 6,137 to 6,217 s each on 4 vCPUs (AMD EPYC).", "a learned potential's quench of 6 small cells in LAMMPS (81 atoms): 215 s on 4 vCPUs (AMD EPYC).", "r²SCAN-D3 relaxation, 6 runs (78 to 81 atoms): 128 to 407 s each on 16 vCPUs (AMD EPYC, Intel Xeon).", "r²SCAN-D3 single point, 6 runs (78 to 81 atoms): 12 to 16 s each on 16 vCPUs (AMD EPYC).", "HSE06 single point, 6 runs (78 to 81 atoms): 32 to 49 s each on 16 vCPUs (AMD EPYC)."]}